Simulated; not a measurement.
{"material": "P6₃/mmc Ti(0001) on F-43m CdSe(110)", "family": "metals on semiconductors and insulators", "design": {"substrate": "CdSe F-43m", "film": "Ti", "fit": 1}, "method": "One abrupt interface between two stoichiometric slabs in vacuum, at 0 K, with the film strained to the substrate. Indices are on the axes of each space group's standard setting. Each crystal was relaxed beforehand in r²SCAN+rVV10 in VASP. The learned potential PET-MAD ranked its faces and endings, and with D3 chose the arrangement, and but for magnetic metals and some other magnets set the film's thinning and inner displacements and each slab's far face, which DFT holds as they are. r²SCAN+rVV10 in our DFT code (PAW, 480 eV, dipole correction) relaxed up to 6 Å on each side of the interface, and the same atoms of each slab alone, for up to three pairs of endings. The values are those of the pair with the highest work of separation less the cost of its two cuts, which is the potential's less what the bare slabs gain in DFT. Band edges are those of the unstrained bulk crystals in HSE06, plus any spin–orbit shift from r²SCAN in VASP, lined up by the atoms' potentials in each slab's middle, and followed to the interface along any field there.", "check_against_measurements": {"summary": "The barriers were compared with published measurements on 249 pairs, whatever face was measured and with a pair's two barriers related by its measured gap, and were 0.45 eV off for electrons and 0.53 for holes (root mean square), with the largest misses on wide gaps. Their differences between two substrates under one metal beat predicting none, though for electrons only narrowly without the gaps of over 5 eV, but those between two metals on one substrate didn't: they were 0.44 eV off against 0.38, though 70% of those measured at 0.2 eV or more had the right sign. The works were compared with those of 62 pairs, mostly from liquid drops on ceramics or glass and then raised by 28% (the median by which the solid metals' calculated surface energies exceed their liquids' measured surface tensions), and were 0.76 J/m² too high on average, most of all on nitrides, SiC and diamond, and their differences were worse than predicting none (1.04 against 0.54 J/m²). The dipole is unchecked. Where two metals' barriers were calculated to differ by 0.65 eV or more, the measured difference was typically a third of that, so a ranking of metals is the calculation's, and may not hold in real contacts. The 25 electron barriers that were calculated at 0.6 eV or less, with 1.5 eV or more for holes, were 0.5 eV too low on average. About a fifth of the library was added after this comparison: most of its magnets, ordered alloys and semimetals, every crystal of over 24 atoms, and those with Pr, Nd or a noble gas. Eleven electron barriers with those metals, seven of them Cr's, were then 0.77 eV off, or 0.43 without Cr on BN, which was 2.2 eV too low. Three more were stopped unfinished.", "properties": {"electron barrier": {"bar": "missed, with an error in a change of substrate of 0.63 eV, against a bar of 0.40 and 1.31 for predicting no change", "least_change_taken_as_resolved": "0.65 eV"}, "hole barrier": {"bar": "missed, with an error in a change of substrate of 0.80 eV, against a bar of 0.40 and 1.71 for predicting no change", "least_change_taken_as_resolved": "0.8 eV"}}, "failed": {"a barrier's change between two metals on one substrate": "an error of 0.44 eV, against a bar of 0.40 and 0.38 for predicting no change", "work of separation": "an error in a change of 1.04 J/m², against a bar of 0.45 and 0.54 for predicting no change"}}, "known_limit": "Against measurements of liquid metals on crystals with a gap, this method's works of separation did worse than predicting no change. They are those of ideal, clean faces, and can be many times the measured ones, above all on diamond, SiC and nitrides. Our DFT code often warns that a k-mesh, which is shifted off Γ, lacks the crystal's symmetry. For 107 bulk crystals with that warning, the HSE06 gaps were within 0.1 eV of VASP's. Its effect on the slabs is untested.", "warnings": ["Nothing tests how far the two crystals would react in time, or whether this interface could be grown. Other faces, endings or oxygen contents can give very different values."], "caution": "Some of these results are doubtful; see the notes after them.", "substrate": {"formula": "CdSe", "space_group": "F-43m", "lattice_lengths_A": [6.111, 6.111, 6.111], "face": "(110)", "cells_in_the_ending": 1, "outer_planes_before_relaxing": "CdSe, CdSe at 2.2 Å", "on_the_relaxed_bare_face": "each element's outermost atom lies at a depth of 0.0 Å for Se and 0.7 Å for Cd", "hse06_gap_eV": 1.39, "r2scan_rvv10_gap_without_spin_orbit_coupling_eV": 1.01, "spin_orbit_coupling_included": true, "bare_ionisation_energy_eV": 6.18, "bare_electron_affinity_eV": 4.79}, "film": {"formula": "Ti", "space_group": "P6_3/mmc", "lattice_lengths_A": [2.93, 2.93, 4.638], "face": "(0001)", "cells_in_the_ending": 1, "outer_planes_before_relaxing": "Ti, Ti at 2.3 Å", "note": "The lattice lengths are the unstrained crystal's, and the bare levels the strained film's.", "bare_work_function_eV": 4.75}, "fit": "11 cells of Ti(0001) on 3 of CdSe(110), with [5-4-10] along [1-1-2], in 79.2 Å² and 121 atoms; the film is strained by +1.6% and −4.7% in the plane and +0.5% along its normal", "values": {"electron_barrier_eV": -0.39, "hole_barrier_eV": 1.78, "work_of_separation_J_per_m2": 2.34, "shortest_distance_across_A": 2.49, "interface_dipole_eV": 0.35}, "standard_errors": {"electron_barrier_eV": 0.39, "hole_barrier_eV": 0.39, "interface_dipole_eV": 0.39}, "definitions": {"electron_barrier_eV": "The substrate's conduction edge less the Fermi level.", "hole_barrier_eV": "The Fermi level less the substrate's valence edge.", "work_of_separation_J_per_m2": "The energy to part the interface into two relaxed slabs, with the film still strained.", "shortest_distance_across_A": "The shortest distance between an atom of the substrate and one of the film.", "interface_dipole_eV": "How far joining raises the film's levels against the substrate's, from where a common vacuum level puts them.", "standard_errors": "Rough allowances for tied endings, a field in a slab, charge in r²SCAN's bands or a semimetal's gap on the k-mesh. They aren't statistical, and leave out the method's own error."}, "search": ["the learned potential PET-MAD, with D3's dispersion, relaxed 32 placings, and has a work of separation of 2.44 J/m² for this one", "CdSe ends, before relaxing and in one cell of its face, in CdSe, CdSe at 2.2 Å", "Ti ends, before relaxing and in one cell of its face, in Ti, Ti at 2.3 Å"], "other_endings": [], "bonding": "shortest distance across 2.49 Å (Ti–Se, the film's atom first); contacts within 1.17 times their covalent radii and 0.7 Å of both atoms' shortest: Ti–Se 12.6 per nm² at 2.49–3.03 Å, Ti–Cd 11.4 per nm² at 2.68–3.10 Å", "structure": {"cell_A": [[4.321, 6.111, 0.0], [-8.642, 6.111, 0.0], [0.0, 0.0, 48.0]], "symbols": "Cd Se Cd Se Cd Se Cd Se Cd Se Cd Se Cd Se Cd Se Cd Se Cd Se Cd Se Cd Se Cd Se Cd Se Cd Se Cd Se Cd Se Cd Se Cd Se Cd Se Cd Se Cd Se Cd Se Cd Se Cd Se Cd Se Cd Se Cd Se Cd Se Cd Se Cd Se Cd Se Cd Se Ti Ti Ti Ti Ti Ti Ti Ti Ti Ti Ti Ti Ti Ti Ti Ti Ti Ti Ti Ti Ti Ti Ti Ti Ti Ti Ti Ti Ti Ti Ti Ti Ti Ti Ti Ti Ti Ti Ti Ti Ti Ti Ti Ti Ti Ti Ti Ti Ti Ti Ti Ti Ti Ti Ti", "substrate_atoms": 66, "positions_from_the_learned_potential_A": [[-4.32, 6.59, 8.07], [-2.15, 7.8, 7.34], [-2.16, 9.18, 9.56], [-4.32, 10.71, 9.73], [-4.32, 6.15, 11.89], [-2.16, 7.68, 11.8], [-2.16, 9.17, 13.99], [-4.32, 10.69, 13.99], [-4.32, 6.11, 16.15], [-2.16, 7.64, 16.15], [-2.16, 9.17, 18.32], [-4.32, 10.69, 18.32], [-4.32, 6.11, 20.48], [-2.16, 7.64, 20.48], [-2.16, 9.17, 22.64], [-4.32, 10.69, 22.64], [-4.36, 6.13, 24.75], [-2.19, 7.63, 24.82], [-2.14, 9.18, 26.92], [-4.25, 10.76, 26.82], [-4.88, 5.39, 29.36], [-2.14, 8.21, 29.53], [0.0, 0.48, 8.07], [-6.48, 7.8, 7.34], [2.17, 3.07, 9.56], [0.0, 4.6, 9.73], [0.01, 0.04, 11.89], [-6.48, 7.68, 11.8], [2.16, 3.06, 13.99], [-0.0, 4.58, 13.99], [0.0, 0.0, 16.15], [-6.48, 7.64, 16.15], [2.16, 3.06, 18.32], [-0.0, 4.58, 18.32], [-0.0, 0.0, 20.48], [-6.48, 7.64, 20.48], [2.16, 3.06, 22.64], [-0.0, 4.58, 22.64], [0.03, 0.09, 24.68], [-6.47, 7.71, 24.88], [2.22, 3.16, 26.99], [-0.01, 4.56, 26.83], [-4.1, 11.81, 29.18], [-6.03, 8.69, 29.64], [0.0, 6.59, 8.07], [-2.15, 1.69, 7.34], [-2.16, 3.07, 9.56], [-4.32, 4.6, 9.73], [0.01, 6.15, 11.89], [-2.16, 1.57, 11.8], [-2.16, 3.06, 13.99], [-4.32, 4.58, 13.99], [0.0, 6.11, 16.15], [2.16, 7.64, 16.15], [-2.16, 3.06, 18.32], [-4.32, 4.58, 18.32], [0.0, 6.11, 20.48], [-2.16, 1.53, 20.48], [-2.16, 3.06, 22.64], [-4.32, 4.58, 22.64], [-0.02, 6.16, 24.71], [2.15, 7.63, 24.81], [-2.19, 3.06, 26.9], [-4.32, 4.61, 26.93], [-0.67, 5.34, 29.19], [-2.26, 2.09, 29.46], [-6.93, 6.29, 40.66], [-8.54, 6.15, 38.47], [-6.98, 6.27, 36.11], [-8.5, 6.15, 33.71], [-6.85, 6.47, 31.41], [-2.21, 9.63, 40.66], [-3.82, 9.48, 38.47], [-2.27, 9.61, 36.11], [-3.83, 9.45, 33.77], [-2.27, 9.84, 31.46], [-4.57, 7.96, 40.66], [-6.18, 7.82, 38.47], [-4.62, 7.94, 36.11], [-6.07, 7.86, 33.65], [-4.31, 7.88, 31.32], [0.54, 8.51, 40.66], [-1.08, 8.37, 38.47], [0.48, 8.5, 36.11], [-1.08, 8.43, 33.63], [0.26, 8.48, 31.19], [-1.82, 6.85, 40.66], [-3.43, 6.7, 38.47], [-1.88, 6.83, 36.11], [-3.38, 6.76, 33.85], [-1.81, 6.63, 31.49], [-4.18, 5.18, 40.66], [-5.79, 5.04, 38.47], [-4.23, 5.16, 36.11], [-5.93, 5.08, 33.87], [-4.23, 5.12, 31.94], [-1.04, 1.29, 40.66], [1.67, 7.26, 38.47], [-1.09, 1.27, 36.11], [1.61, 7.3, 33.65], [-1.02, 1.15, 31.45], [0.93, 5.74, 40.66], [-0.68, 5.59, 38.47], [0.87, 5.72, 36.11], [-0.69, 5.5, 33.74], [0.89, 5.69, 31.56], [-1.43, 4.07, 40.66], [-3.04, 3.93, 38.47], [-1.48, 4.05, 36.11], [-2.98, 3.84, 33.85], [-1.61, 3.85, 31.45], [-4.96, 10.74, 40.66], [2.07, 4.48, 38.47], [-5.02, 10.72, 36.11], [2.08, 4.53, 33.79], [-5.01, 10.57, 31.57], [1.32, 2.96, 40.66], [-0.29, 2.82, 38.47], [1.27, 2.94, 36.11], [-0.31, 2.77, 33.81], [1.14, 3.0, 31.58]], "relaxed_positions_A": [[-4.32, 6.59, 8.07], [-2.15, 7.8, 7.34], [-2.16, 9.18, 9.56], [-4.32, 10.71, 9.73], [-4.32, 6.15, 11.89], [-2.16, 7.68, 11.8], [-2.16, 9.17, 13.99], [-4.32, 10.69, 13.99], [-4.32, 6.11, 16.15], [-2.16, 7.64, 16.15], [-2.16, 9.17, 18.32], [-4.32, 10.69, 18.32], [-4.32, 6.11, 20.48], [-2.16, 7.64, 20.48], [-2.16, 9.17, 22.64], [-4.32, 10.69, 22.64], [-4.39, 6.12, 24.78], [-2.22, 7.63, 24.8], [-2.2, 9.15, 26.95], [-4.29, 10.77, 26.84], [-4.99, 5.29, 29.35], [-2.17, 8.17, 29.5], [0.0, 0.48, 8.07], [-6.48, 7.8, 7.34], [2.17, 3.07, 9.56], [0.0, 4.6, 9.73], [0.01, 0.04, 11.89], [-6.48, 7.68, 11.8], [2.16, 3.06, 13.99], [0.0, 4.58, 13.99], [0.0, 0.0, 16.15], [-6.48, 7.64, 16.15], [2.16, 3.06, 18.32], [0.0, 4.58, 18.32], [0.0, 0.0, 20.48], [-6.48, 7.64, 20.48], [2.16, 3.06, 22.64], [0.0, 4.58, 22.64], [0.01, 0.09, 24.71], [-6.48, 7.71, 24.85], [2.19, 3.16, 27.01], [-0.05, 4.54, 26.82], [-4.12, 11.83, 29.23], [-6.03, 8.44, 29.53], [0.0, 6.59, 8.07], [-2.15, 1.69, 7.34], [-2.16, 3.07, 9.56], [-4.32, 4.6, 9.73], [0.01, 6.15, 11.89], [-2.16, 1.57, 11.8], [-2.16, 3.06, 13.99], [-4.32, 4.58, 13.99], [0.0, 6.11, 16.15], [2.16, 7.64, 16.15], [-2.16, 3.06, 18.32], [-4.32, 4.58, 18.32], [0.0, 6.11, 20.48], [-2.16, 1.53, 20.48], [-2.16, 3.06, 22.64], [-4.32, 4.58, 22.64], [-0.05, 6.15, 24.74], [2.12, 7.64, 24.8], [-2.22, 3.01, 26.98], [-4.36, 4.57, 26.9], [-0.59, 5.34, 29.23], [-2.22, 2.07, 29.5], [-6.87, 6.25, 40.7], [-8.48, 6.11, 38.51], [-6.92, 6.23, 36.14], [-8.47, 6.14, 33.76], [-6.82, 6.35, 31.47], [-2.15, 9.58, 40.7], [-3.76, 9.44, 38.51], [-2.21, 9.56, 36.14], [-3.79, 9.42, 33.79], [-2.2, 9.76, 31.48], [-4.51, 7.92, 40.7], [-6.12, 7.77, 38.51], [-4.56, 7.9, 36.14], [-6.04, 7.84, 33.65], [-4.34, 7.85, 31.33], [0.6, 8.47, 40.7], [-1.01, 8.33, 38.51], [0.54, 8.45, 36.14], [-1.02, 8.4, 33.66], [0.32, 8.51, 31.21], [-1.76, 6.81, 40.7], [-3.37, 6.66, 38.51], [-1.81, 6.79, 36.14], [-3.39, 6.75, 33.83], [-1.77, 6.67, 31.52], [-4.12, 5.14, 40.7], [-5.73, 5.0, 38.51], [-4.17, 5.12, 36.14], [-5.88, 5.04, 33.87], [-4.14, 5.09, 31.89], [-0.97, 1.25, 40.7], [1.74, 7.22, 38.51], [-1.03, 1.23, 36.14], [1.63, 7.29, 33.69], [-0.96, 1.13, 31.52], [0.99, 5.7, 40.7], [-0.62, 5.55, 38.51], [0.94, 5.68, 36.14], [-0.71, 5.52, 33.79], [0.89, 5.7, 31.59], [-1.37, 4.03, 40.7], [-2.98, 3.88, 38.51], [-1.42, 4.01, 36.14], [-2.94, 3.82, 33.88], [-1.48, 3.91, 31.54], [-4.9, 10.7, 40.7], [2.13, 4.44, 38.51], [-4.96, 10.68, 36.14], [2.09, 4.5, 33.77], [-4.9, 10.6, 31.62], [1.38, 2.92, 40.7], [-0.23, 2.77, 38.51], [1.33, 2.9, 36.14], [-0.26, 2.77, 33.78], [1.22, 2.96, 31.5]], "largest_force_eV_per_A": 0.037}, "notes_on_the_results": {"warnings": ["The Fermi level has reached r²SCAN's own conduction band, whose carriers hold it back, so the barriers are less sure. The edges are read just behind the relaxed atoms.", "A negative barrier's size isn't reliable, since the edges were corrected after the charge had settled, and the k-mesh misses the band's extremum. It means that there is little or no barrier, and that the other is about the gap.", "The crystals have begun to react or mix, and the values include that. These atoms have lost at least half of their shortest bonds to their own crystal, and are bonded to the other: 1 Cd of CdSe (from Se to Ti) and 1 Se of CdSe (from Cd to Ti)."]}, "run_times": ["structure search with the learned potential PET-MAD and D3 (121 atoms): 186 s on 16 vCPUs (AMD EPYC).", "r²SCAN+rVV10 potentials and edges of a bulk crystal in our DFT code (2 atoms): 6 s on 16 vCPUs (Intel Xeon).", "HSE06 band edges of a bulk crystal in our DFT code (2 atoms): 11 s on 16 vCPUs (Intel Xeon).", "r²SCAN+rVV10 relaxation of a slab in our DFT code, 3 runs (55 to 121 atoms): 23 to 468 s each on 16 vCPUs (AMD EPYC, Intel Xeon).", "r²SCAN+rVV10 single point of a slab in our DFT code, 3 runs (55 to 121 atoms): 88 to 682 s each on 16 vCPUs (AMD EPYC, Intel Xeon)."]}